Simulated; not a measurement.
{"property": "nucleation of a metal on a surface: a small cluster, flat against heaped", "metal": "Mo", "atoms": 5, "substrate": "bare TiN(111), ending in Ti", "series": ["Mo clusters on bare TiN(111), ending in Ti, by the number of atoms", "Clusters of 5 atoms on bare TiN(111), ending in Ti, by the metal", "Clusters of 5 Mo atoms, by the substrate"], "slab": "The slab was cut from the bulk crystal, with 7 atomic layers, of which 4 are Ti. The lowest 3 are held at the bulk's places. A held layer of O covers its back. Its cell has 96 atoms. This slab's lowest state is magnetic in r²SCAN+rVV10, and more weakly so in RPBE, which wasn't checked against a measurement.", "method": "Plane-wave PAW DFT, with a dipole correction, a 3×3 k-mesh and 0.15 eV of Gaussian smearing, from which the energies are extrapolated to none. PBEsol (cutoff 510 eV) chose the structures. r²SCAN+rVV10 (570 eV) and RPBE (510 eV) relaxed those again wherever they give a value, with no wider search. All are on r²SCAN+rVV10's lattice. In the DFT code each final energy had a search for lower electronic states with collinear spins, which doesn't try every magnetic order. There is no spin–orbit, zero-point or thermal term, and no vibrations were calculated. The free atom is in each method's lowest state, which needn't be the real atom's.", "search": "The learned potentials PET-MAD-S v1.6.0 and PET-OMat-S v1.0.0 (with D3) and a third one relaxed 470 random, grown and altered starts, and any that split or came within 4.3 Å of its periodic image was dropped. PBEsol at 450 eV on a 2×2 k-mesh shifted off Γ began to relax 21 of their low structures, and went on with 8, of which 4 had the full settings. A potential also chose some of the relaxations' steps, but every structure here ends on DFT's own forces (at most 0.06 eV/Å, or 0.08 in the other relaxed methods).", "definitions": "A cluster is heaped if an atom sits on top of others, or stands over 1.2 Å above one and clearly further from the slab, so an upright one counts. Any other is called flat, and can be tilted, puckered or even three-dimensional. Either may be a saddle. One under which a bond of the slab has parted counts apart, as reacted. Reactions, alloying and defects weren't searched for. But for their difference, the energies are of the lower of flat and heaped, and a positive binding is a gain.", "known_errors": "This method missed our own marks against measurements. In r²SCAN+rVV10, dimers' binding on metals had a median error of 47% (0.09 eV; always guessing the measured median gives 34%), too strong in 6 of 14, with the right sign in 10 of 11 changes over 0.1 eV. Lone atoms' binding, nearly all on metals, had a median error of 26% (0.53 eV; always guessing the measured median gives 15%), too strong in 21 of 26, with the right sign in 48 of 62 changes over 0.1 eV. Whether the flat cluster of six is the lower gave the observed wetting in 50 of 59 pairs, and wrongly said 'wets' in 9 and 'does not wet' in 0, while guessing that metals alone are wetted gets 50. No nitride, silica or passivated face was among these. A search of twice the effort from another seed, on 25 random pairs of this sort, ended over 0.1 eV lower for 8 of 129 structures and as much higher for 1 (by at most 1.2 eV, or 11% of that one's binding against free atoms). It found 6 forms that the first hadn't, and missed 3. With a denser mesh (and a metal one layer thicker) or a wider sheet, the binding per atom of 12 clusters of four against free atoms moved by at most 0.09 eV (2%). Heaped less flat moved by at most 0.11 eV (10% of its mean size), but for one case whose new search missed the lowest heap, by 2.0 eV.", "doubts": ["Some of these results are doubtful; see the notes after them."], "energies_eV": {"heaped less flat, for the whole cluster (positive if flat is lower)": {"PBEsol": 1.27, "r²SCAN+rVV10": 1.33, "RPBE": 1.16}, "binding per atom, against lone adatoms": {"PBEsol": 1.05, "r²SCAN+rVV10": 0.97, "RPBE": 0.92}, "binding of the last atom, against a lone adatom": {"PBEsol": 1.2, "r²SCAN+rVV10": 1.06, "RPBE": 1.03}, "energy per atom over the bulk metal": {"PBEsol": 1.01, "r²SCAN+rVV10": 1.04, "RPBE": 0.81}, "binding per atom, against free atoms": {"PBEsol": 6.11, "r²SCAN+rVV10": 4.94, "RPBE": 4.84}, "binding against two clusters, of 3 and 2 atoms": {"PBEsol": 1.12, "r²SCAN+rVV10": 1.06, "RPBE": 0.86}}, "agreement_on_the_sign": {"heaped less flat, for the whole cluster (positive if flat is lower)": "all 3 methods agree", "binding per atom, against lone adatoms": "all 3 methods agree"}, "structures_in_PBEsol": {"surface_cell_ang": [[10.35, 0.0], [-5.17, 8.96]], "flat": {"shape": "planar", "raised_atoms": 0, "distances_between_neighbours_ang": [2.24, 2.33, 2.4, 2.4, 2.82, 3.0, 3.03], "each_atom's_nearest_in_the_slab_ang": ["Ti 2.55, Ti 2.80", "Ti 2.48, Ti 2.71", "Ti 2.76, Ti 2.76, Ti 3.01", "Ti 2.56, Ti 2.59, Ti 2.71", "Ti 2.55, Ti 2.62, Ti 2.85"], "heights_over_the_clean_slab's_highest_atom_but_H_ang": [2.23, 2.12, 2.31, 2.05, 2.07], "largest_move_of_a_slab_atom_but_H_ang": 0.1, "bader_charge_e": -2.48, "atoms'_Hirshfeld_moments_muB": [0.0, 0.0, 0.0, 0.0, 0.0], "moment_of_the_cell_muB": 0.0, "work_function_eV": 3.7, "binding_within_the_cluster_lifted_off_and_frozen_eV": 13.64, "binding_of_that_frozen_cluster_to_the_slab_eV": 16.9, "distance_to_its_periodic_image_ang": 5.2, "atoms_from_its_middle_ang": ["Mo -0.49 0.95 0.07", "Mo -0.70 -1.44 -0.03", "Mo 1.68 -1.17 0.15", "Mo -2.80 0.70 -0.10", "Mo 2.32 0.96 -0.09"], "nearest_slab_atoms_ang": ["Ti -1.84 -0.81 -2.14", "Ti 0.73 0.56 -2.13", "Ti 3.29 2.06 -2.18", "Ti -4.38 0.61 -2.12", "Ti -1.86 2.04 -2.12", "Ti 0.72 -2.33 -2.16", "Ti 3.26 -0.83 -2.09", "Ti -1.82 -3.82 -2.13"]}, "heaped": {"shape": "three-dimensional", "raised_atoms": 1, "distances_between_neighbours_ang": [2.23, 2.39, 2.39, 2.46, 2.47, 2.84, 2.9, 2.9], "each_atom's_nearest_in_the_slab_ang": ["Ti 2.60, Ti 2.60", "Ti 2.59, Ti 2.77, Ti 2.87", "Ti 2.58, Ti 2.76, Ti 2.87", "Ti 3.91", "Ti 2.41"], "heights_over_the_clean_slab's_highest_atom_but_H_ang": [2.14, 2.13, 2.13, 3.63, 2.11], "largest_move_of_a_slab_atom_but_H_ang": 0.12, "bader_charge_e": -1.97, "atoms'_Hirshfeld_moments_muB": [0.0, 0.0, 0.0, 0.0, 0.0], "moment_of_the_cell_muB": 0.0, "work_function_eV": 3.78, "binding_within_the_cluster_lifted_off_and_frozen_eV": 14.72, "binding_of_that_frozen_cluster_to_the_slab_eV": 14.55, "distance_to_its_periodic_image_ang": 6.3, "atoms_from_its_middle_ang": ["Mo 1.03 1.79 -0.29", "Mo -1.63 0.66 -0.29", "Mo 1.38 -1.08 -0.30", "Mo 0.21 0.35 1.20", "Mo -1.00 -1.72 -0.32"], "nearest_slab_atoms_ang": ["Ti -0.46 -0.80 -2.48", "Ti 2.09 -2.29 -2.47", "Ti -3.03 0.67 -2.48", "Ti 2.04 0.62 -2.38", "Ti -0.49 2.08 -2.38", "Ti -0.48 -3.72 -2.36", "Ti -2.99 -2.27 -2.36", "Ti 2.09 3.62 -2.42"]}}, "lone_adatom": {"binding_against_the_free_atom_eV": {"PBEsol": 5.06, "r²SCAN+rVV10": 3.98, "RPBE": 3.92}, "in_PBEsol": {"each_atom's_nearest_in_the_slab_ang": ["Ti 2.46, Ti 2.46, Ti 2.46"], "heights_over_the_clean_slab's_highest_atom_but_H_ang": [1.83], "largest_move_of_a_slab_atom_but_H_ang": 0.09, "bader_charge_e": -0.76, "atoms'_Hirshfeld_moments_muB": [-0.2], "moment_of_the_cell_muB": 3.6, "work_function_eV": 4.39}}, "free_atom's_unpaired_electrons": {"PBEsol": 6.0, "r²SCAN+rVV10": 6.0, "RPBE": 6.0}, "bulk_metal_cohesive_energy_eV": {"PBEsol": 7.12, "r²SCAN+rVV10": 5.99, "RPBE": 5.65}, "clean_slab_in_PBEsol": {"work_function_eV": 4.6}, "other_runs": "Those of the lone adatom, the clean slab and the other references are in this pair's record of two atoms, and each smaller cluster's in its own.", "notes_on_the_results": {"doubts": ["Under the lone adatom, the slab's own moment changed by -3 μB in PBEsol.", "Under the flat cluster of 4, the slab's own moment changed by -7 μB in PBEsol.", "Under the heaped cluster of 4, the slab's own moment changed by -7 μB in PBEsol.", "Under the flat cluster, the slab's own moment changed by -7 μB in PBEsol.", "Under the heaped cluster, the slab's own moment changed by -7 μB in PBEsol.", "The program questioned the state or energy of the lone adatom in PBEsol (unconfirmed_state), the lone adatom in r²SCAN+rVV10 (unconfirmed_state), the lone adatom in RPBE (unconfirmed_state), the flat cluster of 4 in r²SCAN+rVV10 (unconfirmed_state), the heaped cluster of 4 in r²SCAN+rVV10 (unconfirmed_state), the heaped cluster of 4 in RPBE (unconfirmed_state), the flat cluster in r²SCAN+rVV10 (unconfirmed_state) and the heaped cluster in r²SCAN+rVV10 (unconfirmed_state).", "The clean slab is magnetic in PBEsol, r²SCAN+rVV10 and RPBE, which may be an artefact, and the energies there include whatever of that magnetism the metal quenches."]}, "run_times": ["relaxations with a learned potential, and not DFT, 5 runs (101 atoms): 1 to 22 s each on one shared H100.", "search for a cluster's structures on the learned potential PET-MAD-S v1.6.0 (101 atoms): 405 s on 8 vCPUs (AMD EPYC).", "search for a cluster's structures on the learned potential PET-OMat-S v1.0.0 (101 atoms): 408 s on 8 vCPUs (Intel Xeon).", "PBEsol points of a first look at a cluster, in the DFT code, 13 runs (101 atoms): 113 to 145 s each on 16 vCPUs (AMD EPYC).", "PBEsol points of a first look at a cluster (first steps chosen on PET-MAD-S v1.6.0, corrected to them), in the DFT code, 4 runs (101 atoms): 124 to 146 s each on 16 vCPUs (AMD EPYC).", "PBEsol points of a first look at a cluster (first steps chosen on PET-OMat-S v1.0.0, corrected to them), in the DFT code, 4 runs (101 atoms): 120 to 196 s each on 16 vCPUs (AMD EPYC).", "PBEsol points that relax a cluster, in the DFT code, 6 runs (101 atoms): 87 to 234 s each on 16 vCPUs (AMD EPYC).", "PBEsol points that relax a cluster (first steps chosen on PET-OMat-S v1.0.0, corrected to them), in the DFT code (101 atoms): 302 s on 16 vCPUs (AMD EPYC).", "PBEsol points that relax a cluster (first steps chosen on PET-MAD-S v1.6.0, corrected to them), in the DFT code (101 atoms): 178 s on 16 vCPUs (AMD EPYC).", "PBEsol points that relax a cluster, with the search for lower states, in the DFT code, 3 runs (101 atoms): 188 to 238 s each on 32 vCPUs (AMD EPYC).", "PBEsol points that relax a cluster, with the search for lower states (first steps chosen on PET-MAD-S v1.6.0, corrected to them), in the DFT code (101 atoms): 369 s on 32 vCPUs (AMD EPYC).", "r²SCAN+rVV10 points that relax a cluster, with the search for lower states, in the DFT code (101 atoms): 1,398 s on 32 vCPUs (AMD EPYC).", "RPBE points that relax a cluster, with the search for lower states, in the DFT code (101 atoms): 339 s on 32 vCPUs (AMD EPYC).", "PBEsol single points of a cluster lifted off its slab, with the search for lower states, in the DFT code, 2 runs (5 atoms): 49 to 76 s each on 8 vCPUs (AMD EPYC).", "r²SCAN+rVV10 points that relax a cluster, with the search for lower states (first steps chosen on PET-MAD-S v1.6.0, corrected to them), in the DFT code (101 atoms): 1,962 s on 32 vCPUs (Intel Xeon).", "RPBE points that relax a cluster, with the search for lower states (first steps chosen on PET-MAD-S v1.6.0, corrected to them), in the DFT code (101 atoms): 456 s on 32 vCPUs (AMD EPYC)."]}